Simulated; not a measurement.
{"formula": "Sr4RhTaO8", "space_group": "Cmmm", "property": "Bader charges", "method": {"name": "r²SCAN, with Bader's analysis of the density", "program": "our DFT code", "known_error": "In our tests on over 100 crystals, our DFT code's and VASP's mean charges of an element differed by 0.01 e in the median, and by about 0.3 e at most, in perchlorates, where our DFT code's match a calculation with all the electrons."}, "notes": ["Sites are numbered by element in the order of the structure's list, and are given only where an element's atoms differ by 0.05 e or more.", "A Bader charge is not an oxidation state: in a salt it's usually smaller, and in an alloy it also counts how the atoms share the space.", "Our own script averages the atoms' charges, and gives any maximum of the density on a bond between two like atoms of a non-metal or metalloid to those atoms.", "The values leave out spin–orbit coupling.", "The remaining notes are on the crystal's structure and ground state.", "In our tests on compounds of Rh, Ir, Pd, Pt or Au with oxygen or a halogen, the gap in r²SCAN was typically 30 to 50% narrower than HSE06's, which may itself be too wide."], "values": {"mean_charges_e": {"Sr": 1.6, "Rh": 1.39, "Ta": 2.92, "O": -1.34}, "charges_of_unlike_sites_e": {"O1": -1.35, "O2": -1.44, "O3": -1.28}, "mean_basin_volumes_Å3": {"Sr": 16.6, "Rh": 11.1, "Ta": 8.7, "O": 13.9}}, "structure": {"cell": {"a": 5.574, "b": 12.697, "c": 5.568}, "sites": [["Sr", "4i", 0, 0.3524, 0], ["Sr", "4j", 0, 0.1453, 0.5], ["Rh", "2a", 0, 0, 0], ["Ta", "2c", 0.5, 0, 0.5], ["O", "4i", 0, 0.1642, 0], ["O", "4j", 0, 0.34, 0.5], ["O", "8o", 0.2529, 0, 0.2539]], "relaxed_in": "r²SCAN", "starting_structure": "a guess, made by putting other elements into another crystal's structure, and relaxing or resizing it with learned potentials"}, "ground_state": {"method": "r²SCAN", "program": "our DFT code", "energy_above_hull_meV_per_atom": 0, "magnetic_order": "none"}, "run_times": {"this_property": ["Our DFT code, r²SCAN single point with Bader charges (14 atoms, 200 k-points): 21 s on 4 vCPUs (AMD EPYC)."]}}